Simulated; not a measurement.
{"formula": "LaAu3Al2", "space_group": "Cmmm", "property": "orbital make-up of the electronic states", "method": {"name": "r²SCAN, with Löwdin's projections of the states", "program": "our DFT code", "known_error": "In our tests on 61 crystals, our DFT code and VASP agreed within 0.05 eV on a centre and 1 point on a share nine times in ten, but another choice of orbitals often changes a share by 10 to 60% of itself, and typically moves a centre by 0.1 eV, or by 0.3 for an early metal's d and 0.7 for a metal's p."}, "notes": ["Our DFT code projects the states on free atoms' orbitals, made orthogonal by Löwdin's method, and our own script averages over energy, so counts and shares are approximate.", "A shell's centre is the mean energy of the middle 80% of its filled states, over all its element's atoms, and its marks are the means around their 10% and 90% points. Its count includes its share of the bonds, so a formally empty shell has one too.", "Energies are from the Fermi level, and states are counted down to −12 eV, or −17 for La 5d and Al 3p. A shell may have gaps between its marks, so its centre is a mean and needn't be a level. Weight in a distant band can pull a mark far out, and the centre too.", "Densities of states are of both spins, and are converged to about 5%, except beside narrow peaks and in dips. Those at the Fermi level are averaged over about 0.1 eV, so beside a steep edge they take in its tail.", "The rest of the states lies in shells that aren't named, such as most elements' outer s, or in no orbital, as between the atoms. Most metals' empty p shells aren't projected on, so their neighbours' counts and shares take in part of that weight.", "The d shell of La is wide enough to take in part of the neighbours' states, so its weight in the filled states and at the Fermi level can be too high.", "The f shell of La is empty in the free atom, so its count is mixed in from other states, and its weight in the filled states and at the Fermi level depends much on the projection.", "These states are calculated without spin–orbit coupling, which would split Au 5d."], "caution": "The crystal's structure or ground state is in some doubt; see the notes after the results.", "values": {"filled_shells": {"La 5d": {"electrons_per_atom": 2.2, "centre_eV": -2.64, "lower_mark_eV": -6.8, "upper_mark_eV": -0.3}, "La 4f": {"electrons_per_atom": 0.2, "centre_eV": -2.39, "lower_mark_eV": -6.1, "upper_mark_eV": -0.2}, "Au 5d": {"electrons_per_atom": 9.6, "centre_eV": -5.21, "lower_mark_eV": -6.7, "upper_mark_eV": -3.6}, "Al 3p": {"electrons_per_atom": 2.5, "centre_eV": -3.56, "lower_mark_eV": -7.7, "upper_mark_eV": -0.5}}, "states_at_the_fermi_level_per_eV_per_atom": 0.42, "mean_states_per_eV_per_atom_in_ranges_from_the_fermi_level": {"−1.5 to 0 eV": 0.45, "−0.3 to 0 eV": 0.45, "0 to 0.3 eV": 0.39, "0 to 1.5 eV": 0.31}, "shares_at_the_fermi_level_percent": {"La 5d": 33, "Al 3p": 31, "Au 5d": 10, "La 4f": 4, "the rest": 22}, "states_at_the_fermi_level_per_eV_per_atom_of_its_element": {"La 5d": 0.83, "La 4f": 0.095, "Au 5d": 0.087, "Al 3p": 0.39}}, "structure": {"cell": {"a": 5.449, "b": 9.869, "c": 4.439}, "sites": [["La", "2a", 0, 0, 0], ["Au", "2c", 0.5, 0, 0.5], ["Au", "4i", 0, 0.3177, 0], ["Al", "4f", 0.25, 0.25, 0.5]], "relaxed_in": "r²SCAN", "starting_structure": "a guess, made by putting other elements into another crystal's structure, and relaxing or resizing it with learned potentials"}, "ground_state": {"method": "r²SCAN", "program": "our DFT code", "energy_above_hull_meV_per_atom": 58, "magnetic_order": "none"}, "notes_on_the_results": {"notes": ["Within 1.5 eV of the Fermi level the density of states, per eV and atom and averaged over about 0.1 eV, is highest (0.50) at −0.35 eV. It stays above half of that from −2.18 to +0.88 eV, which reaches beyond those 1.5 eV. Within 1.5 eV of the Fermi level it is lowest (0.24) at +0.95 eV.", "The remaining notes are on the crystal's structure and ground state.", "The crystal lies 58 meV per atom above another structure of this formula, one built by analogy with a form of SrAu₃Al₂, in space group Pnma."]}, "run_times": {"this_property": ["Our DFT code, r²SCAN single point with density of states (6 atoms, 8×8×8 k-mesh, 2,940-point k-mesh for the density of states): 17 s on 16 vCPUs (Intel Xeon)."]}}